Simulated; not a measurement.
{"formula": "MgIrGa2", "space_group": "P2_1/c", "property": "orbital make-up of the electronic states", "method": {"name": "r²SCAN, with Löwdin's projections of the states", "program": "our DFT code", "known_error": "In our tests on 61 crystals, our DFT code and VASP agreed within 0.05 eV on a centre and 1 point on a share nine times in ten, but another choice of orbitals often changes a share by 10 to 60% of itself, and typically moves a centre by 0.1 eV, or by 0.3 for an early metal's d and 0.7 for a metal's p."}, "notes": ["Our DFT code projects the states on free atoms' orbitals, made orthogonal by Löwdin's method, and our own script averages over energy, so counts and shares are approximate.", "A shell's centre is the mean energy of the middle 80% of its filled states, over all its element's atoms, and its marks are the means around their 10% and 90% points. Its count includes its share of the bonds, so a formally empty shell has one too.", "Energies are from the valence-band top, and states are counted down to −12 eV, or −17 for Ga 4s and Ga 4p. A shell may have gaps between its marks, so its centre is a mean and needn't be a level. Weight in a distant band can pull a mark far out, and the centre too.", "The shares of the highest filled and the lowest empty state are means over any states that are degenerate with them. Those within 0.3 eV can differ, since a flatter band nearby can outweigh that state.", "The rest of the states lies in shells that aren't named, such as most elements' outer s, or in no orbital, as between the atoms. Most metals' empty p shells aren't projected on, so their neighbours' counts and shares take in part of that weight.", "These states are calculated without spin–orbit coupling, which would split Ir 5d.", "The remaining notes are on the crystal's structure and ground state.", "In an intermetallic compound, boride, carbide or silicide of a transition metal, the gap in r²SCAN can be too wide as well as too narrow."], "caution": "The crystal's structure or ground state is in some doubt; see the notes after the results.", "structure": {"cell": {"a": 5.228, "b": 7.523, "c": 8.189, "beta": 125.07}, "sites": [["Mg", "4e", 0.1939, 0.0487, 0.3057], ["Ir", "4e", 0.2903, 0.1029, 0.6965], ["Ga", "4e", 0.2209, 0.7234, 0.0835], ["Ga", "4e", 0.3731, 0.1359, 0.0324]], "relaxed_in": "r²SCAN", "starting_structure": "a guess, made by putting other elements into another crystal's structure, and relaxing or resizing it with learned potentials"}, "values": {"filled_shells": {"Ir 5d": {"electrons_per_atom": 8.2, "centre_eV": -3.29, "lower_mark_eV": -5.4, "upper_mark_eV": -1.6}, "Ga 4s": {"electrons_per_atom": 1.2, "centre_eV": -7.18, "lower_mark_eV": -10.2, "upper_mark_eV": -2.6}, "Ga 4p": {"electrons_per_atom": 2.4, "centre_eV": -4.03, "lower_mark_eV": -8.3, "upper_mark_eV": -0.8}}, "shares_within_0.3_eV_of_the_valence_band_top_percent": {"Ga 4p": 53, "Ir 5d": 25, "Ga 4s": 9, "the rest": 13}, "shares_within_0.3_eV_of_the_conduction_band_bottom_percent": {"Ga 4p": 49, "Ir 5d": 39, "Ga 4s": 4, "the rest": 8}, "shares_of_the_highest_filled_state_percent": {"Ga 4p": 63, "Ir 5d": 15, "Ga 4s": 9, "the rest": 13}, "shares_of_the_lowest_empty_state_percent": {"Ga 4p": 46, "Ir 5d": 45, "Ga 4s": 5, "the rest": 5}}, "ground_state": {"method": "r²SCAN", "program": "our DFT code", "energy_above_hull_meV_per_atom": 0, "magnetic_order": "none"}, "notes_on_the_results": {"notes": ["The remaining notes are on the crystal's structure and ground state.", "Learned potentials relaxed some other structures of this formula and put them higher, and DFT didn't calculate them, so one may still be lower."]}, "run_times": {"this_property": ["Our DFT code, r²SCAN single point with density of states (16 atoms, 120 k-points, 792-point k-mesh for the density of states): 49 s on 16 vCPUs (AMD EPYC)."]}}